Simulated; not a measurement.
{"material": "C2/m Ti₈Se₃(001) on F-43m SiGe(110)", "family": "metals on semiconductors and insulators", "design": {"substrate": "SiGe", "film": "Ti8Se3", "fit": 1}, "method": "One abrupt interface between two stoichiometric slabs in vacuum, at 0 K, with the film strained to the substrate. Indices are on the axes of each space group's standard setting. Each crystal was relaxed beforehand in r²SCAN+rVV10 in VASP. The learned potential PET-MAD ranked its faces and endings, and with D3 chose the arrangement, and but for magnetic metals and some other magnets set the film's thinning and inner displacements and each slab's far face, which DFT holds as they are. r²SCAN+rVV10 in our DFT code (PAW, 480 eV, dipole correction) relaxed up to 6 Å on each side of the interface, and the same atoms of each slab alone, for up to three pairs of endings. The values are those of the pair with the highest work of separation less the cost of its two cuts, which is the potential's less what the bare slabs gain in DFT. Band edges are those of the unstrained bulk crystals in HSE06, plus any spin–orbit shift from r²SCAN in VASP, lined up by the atoms' potentials in each slab's middle, and followed to the interface along any field there.", "check_against_measurements": {"summary": "The barriers were compared with published measurements on 249 pairs, whatever face was measured and with a pair's two barriers related by its measured gap, and were 0.45 eV off for electrons and 0.53 for holes (root mean square), with the largest misses on wide gaps. Their differences between two substrates under one metal beat predicting none, though for electrons only narrowly without the gaps of over 5 eV, but those between two metals on one substrate didn't: they were 0.44 eV off against 0.38, though 70% of those measured at 0.2 eV or more had the right sign. The works were compared with those of 62 pairs, mostly from liquid drops on ceramics or glass and then raised by 28% (the median by which the solid metals' calculated surface energies exceed their liquids' measured surface tensions), and were 0.76 J/m² too high on average, most of all on nitrides, SiC and diamond, and their differences were worse than predicting none (1.04 against 0.54 J/m²). The dipole is unchecked. Where two metals' barriers were calculated to differ by 0.65 eV or more, the measured difference was typically a third of that, so a ranking of metals is the calculation's, and may not hold in real contacts. The 25 electron barriers that were calculated at 0.6 eV or less, with 1.5 eV or more for holes, were 0.5 eV too low on average. About a fifth of the library was added after this comparison: most of its magnets, ordered alloys and semimetals, every crystal of over 24 atoms, and those with Pr, Nd or a noble gas. Eleven electron barriers with those metals, seven of them Cr's, were then 0.77 eV off, or 0.43 without Cr on BN, which was 2.2 eV too low. Three more were stopped unfinished.", "properties": {"electron barrier": {"bar": "missed, with an error in a change of substrate of 0.63 eV, against a bar of 0.40 and 1.31 for predicting no change", "least_change_taken_as_resolved": "0.65 eV"}, "hole barrier": {"bar": "missed, with an error in a change of substrate of 0.80 eV, against a bar of 0.40 and 1.71 for predicting no change", "least_change_taken_as_resolved": "0.8 eV"}}, "failed": {"a barrier's change between two metals on one substrate": "an error of 0.44 eV, against a bar of 0.40 and 0.38 for predicting no change", "work of separation": "an error in a change of 1.04 J/m², against a bar of 0.45 and 0.54 for predicting no change"}}, "known_limit": "Against measurements of liquid metals on crystals with a gap, this method's works of separation did worse than predicting no change. They are those of ideal, clean faces, and can be many times the measured ones, above all on diamond, SiC and nitrides. Our DFT code often warns that a k-mesh, which is shifted off Γ, lacks the crystal's symmetry. For 107 bulk crystals with that warning, the HSE06 gaps were within 0.1 eV of VASP's. Its effect on the slabs is untested.", "warnings": ["Only those faces of Ti₈Se₃ that have small cells were tried, so it may have one of lower energy.", "Nothing tests how far the two crystals would react in time, or whether this interface could be grown. Other faces, endings or oxygen contents can give very different values."], "caution": "Some of these results are doubtful; see the notes after them.", "substrate": {"formula": "SiGe", "space_group": "F-43m", "lattice_lengths_A": [5.53, 5.53, 5.53], "face": "(110)", "cells_in_the_ending": 1, "outer_planes_before_relaxing": "SiGe, SiGe at 2.0 Å", "on_the_relaxed_bare_face": "each element's outermost atom lies at a depth of 0.0 Å for Ge and 0.8 Å for Si", "hse06_gap_eV": 1.01, "r2scan_rvv10_gap_without_spin_orbit_coupling_eV": 0.72, "spin_orbit_coupling_included": true, "bare_ionisation_energy_eV": 5.18, "bare_electron_affinity_eV": 4.17}, "film": {"formula": "Ti8Se3", "space_group": "C2/m", "lattice_lengths_A": [25.433, 3.429, 19.602], "face": "(001)", "cells_in_the_ending": 1, "outer_planes_before_relaxing": "Ti, Ti₂Se at 0.6 Å, Se at 1.2 Å, Ti at 1.6 Å", "on_the_relaxed_bare_face": "each element's outermost atom lies at a depth of 0.0 Å for Se and 0.2 Å for Ti", "note": "The lattice lengths are the unstrained crystal's, and the bare levels the strained film's.", "bare_work_function_eV": 3.74}, "fit": "2 cells of Ti₈Se₃(001) on 4 of SiGe(110), with [010] along [1-1-2], in 86.5 Å² and 192 atoms; the film is strained by +2.0% and −2.7% in the plane and +0.6% along its normal", "values": {"electron_barrier_eV": 0.76, "hole_barrier_eV": 0.25, "work_of_separation_J_per_m2": 2.63, "shortest_distance_across_A": 2.49, "interface_dipole_eV": -1.19}, "standard_errors": {}, "definitions": {"electron_barrier_eV": "The substrate's conduction edge less the Fermi level.", "hole_barrier_eV": "The Fermi level less the substrate's valence edge.", "work_of_separation_J_per_m2": "The energy to part the interface into two relaxed slabs, with the film still strained.", "shortest_distance_across_A": "The shortest distance between an atom of the substrate and one of the film.", "interface_dipole_eV": "How far joining raises the film's levels against the substrate's, from where a common vacuum level puts them."}, "search": ["the learned potential PET-MAD, with D3's dispersion, relaxed 48 placings of 3 pairs of endings, and has a work of separation of 2.62 J/m² for this one", "SiGe ends, before relaxing and in one cell of its face, in SiGe, SiGe at 2.0 Å", "Ti₈Se₃ ends, before relaxing and in one cell of its face, in Ti, Ti₂Se at 0.6 Å, Se at 1.2 Å, Ti at 1.6 Å", "the far face of SiGe, away from the interface, is capped with hydrogen, which the count of atoms includes"], "other_endings": ["in the same DFT with Ti₈Se₃ ending in TiSe, Se at 0.3 Å, Ti at 0.7 Å, Ti at 1.1 Å, which ranks 0.41 J/m² behind: electron barrier 0.81 eV, hole barrier 0.20 eV, dipole −0.88 eV and work of separation 2.22 J/m², with a bare work function of 4.10 eV for Ti₈Se₃ and Se–Si nearest across (its joined cell's furthest atom, of Ge, moved 3.28 Å; less sure, for states deep in a bare slab's gap, a rearranged joined cell and the start of a reaction or of mixing)", "in the same DFT with Ti₈Se₃ ending in TiSe, Ti at 0.9 Å, Ti₂Se at 1.5 Å, Se at 2.1 Å (the cut goes through a plane of TiSe₂, and leaves it partly filled, with TiSe), which ranks 0.47 J/m² behind: electron barrier 0.87 eV, hole barrier 0.13 eV, dipole −1.60 eV and work of separation 2.20 J/m², with a bare work function of 3.45 eV for Ti₈Se₃ and Ti–Si nearest across (its joined cell's furthest atom, of Si, moved 1.67 Å; less sure, for states deep in a bare slab's gap and a rearranged joined cell)"], "bonding": "shortest distance across 2.49 Å (Ti–Si, the film's atom first); contacts within 1.17 times their covalent radii and 0.7 Å of both atoms' shortest: Ti–Si 10.4 per nm² at 2.49–3.10 Å, Ti–Ge 9.2 per nm² at 2.54–2.93 Å, Se–Ge 1.2 per nm² at 2.79 Å", "structure": {"cell_A": [[3.911, 5.53, 0.0], [-11.732, 5.53, 0.0], [0.0, 0.0, 53.76]], "symbols": "Ge Si Ge Si Ge Si Ge Si Ge Si Ge Si Ge Si Ge Si Ge Si Ge Si Ge Si Ge Si H H Ge Si Ge Si Ge Si Ge Si Ge Si Ge Si Ge Si Ge Si Ge Si Ge Si Ge Si Ge Si H H Ge Si Ge Si Ge Si Ge Si Ge Si Ge Si Ge Si Ge Si Ge Si Ge Si Ge Si Ge Si H H Ge Si Ge Si Ge Si Ge Si Ge Si Ge Si Ge Si Ge Si Ge Si Ge Si Ge Si Ge Si H H Ti Se Se Ti Ti Ti Ti Ti Ti Se Se Ti Ti Ti Ti Ti Ti Se Se Ti Ti Se Ti Ti Se Ti Ti Ti Ti Ti Ti Se Se Ti Ti Ti Ti Ti Ti Se Ti Ti Se Ti Ti Se Se Ti Ti Ti Ti Ti Ti Se Se Ti Ti Ti Ti Ti Ti Se Se Ti Ti Se Ti Ti Se Ti Ti Ti Ti Ti Ti Se Se Ti Ti Ti Ti Ti Ti Se Ti Ti Se Ti", "substrate_atoms": 104, "positions_from_the_learned_potential_A": [[-5.86, 8.28, 8.15], [-3.9, 6.93, 8.13], [-7.81, 5.53, 10.06], [-5.86, 9.68, 10.06], [-5.86, 8.3, 12.02], [-7.82, 6.91, 12.02], [-7.82, 5.53, 13.97], [-5.87, 9.68, 13.97], [-5.87, 8.3, 15.93], [-7.82, 6.91, 15.93], [3.91, 5.53, 17.88], [-5.87, 9.68, 17.88], [-5.87, 8.3, 19.84], [-7.82, 6.91, 19.84], [-7.82, 5.53, 21.79], [-5.87, 9.68, 21.79], [-5.87, 8.3, 23.75], [-7.82, 6.91, 23.75], [-7.8, 5.48, 25.68], [-5.85, 9.64, 25.71], [-5.89, 8.28, 27.69], [-7.82, 6.83, 27.63], [-7.97, 5.22, 29.43], [-6.72, 9.76, 29.42], [-5.86, 9.17, 6.89], [-3.9, 6.05, 6.92], [-1.95, 8.28, 8.15], [0.01, 6.93, 8.13], [-3.9, 5.53, 10.06], [-5.86, 4.15, 10.06], [-5.86, 2.77, 12.02], [-3.91, 6.91, 12.02], [-3.91, 5.53, 13.97], [-5.87, 4.15, 13.97], [-5.87, 2.77, 15.93], [-3.91, 6.91, 15.93], [-7.82, 5.53, 17.88], [-5.87, 4.15, 17.88], [-5.87, 2.77, 19.84], [-3.91, 6.91, 19.84], [-3.91, 5.53, 21.79], [-5.87, 4.15, 21.79], [-5.87, 2.77, 23.75], [-3.91, 6.91, 23.75], [-3.98, 5.59, 25.79], [-5.86, 4.08, 25.8], [-1.93, 8.2, 27.83], [-3.92, 6.83, 27.92], [-3.87, 5.4, 29.97], [-5.88, 3.82, 29.97], [-5.86, 3.64, 6.89], [0.01, 6.05, 6.92], [-9.77, 8.28, 8.15], [-7.81, 6.93, 8.13], [-11.72, 5.53, 10.06], [1.96, 4.15, 10.06], [-9.77, 8.3, 12.02], [0.0, 1.38, 12.02], [0.0, 0.0, 13.97], [1.96, 4.15, 13.97], [1.96, 2.77, 15.93], [-0.0, 1.38, 15.93], [-0.0, 5.53, 17.88], [1.96, 4.15, 17.88], [1.96, 2.77, 19.84], [-0.0, 1.38, 19.84], [0.0, 0.0, 21.79], [1.96, 4.15, 21.79], [1.96, 2.77, 23.75], [-0.0, 1.38, 23.75], [-11.68, 5.54, 25.67], [2.0, 4.19, 25.66], [-9.67, 8.38, 27.61], [0.04, 1.62, 27.43], [-0.17, 0.78, 29.56], [2.43, 4.2, 29.57], [1.96, 3.64, 6.89], [-7.81, 6.05, 6.92], [-1.95, 2.75, 8.15], [0.01, 1.4, 8.13], [0.01, 5.53, 10.06], [-1.95, 4.15, 10.06], [-1.95, 2.77, 12.02], [0.0, 6.91, 12.02], [-0.0, 5.53, 13.97], [-1.96, 4.15, 13.97], [-1.96, 2.77, 15.93], [-0.0, 6.91, 15.93], [-3.91, 5.53, 17.88], [-1.96, 4.15, 17.88], [-1.96, 2.77, 19.84], [-0.0, 6.91, 19.84], [-0.0, 5.53, 21.79], [-1.96, 4.15, 21.79], [-1.96, 2.77, 23.75], [-0.0, 6.91, 23.75], [-0.02, 5.5, 25.68], [-2.04, 4.22, 25.65], [-2.04, 2.76, 27.49], [-0.0, 6.79, 27.69], [-0.05, 5.47, 29.7], [-1.99, 3.71, 29.65], [-1.95, 3.64, 6.89], [0.01, 0.52, 6.92], [-7.74, 6.7, 46.62], [-7.15, 4.24, 46.87], [-3.4, 3.84, 46.61], [-1.38, 2.5, 45.99], [-10.56, 6.52, 45.94], [-5.26, 5.02, 45.23], [-3.95, 2.16, 44.76], [-8.18, 4.89, 44.53], [2.68, 5.94, 44.32], [-8.75, 7.32, 44.29], [-3.83, 4.12, 43.09], [-1.55, 2.64, 42.96], [-6.35, 3.78, 42.81], [-10.59, 6.48, 42.6], [-7.28, 6.37, 42.23], [-3.95, 2.17, 41.53], [2.42, 6.12, 41.11], [-9.07, 7.48, 40.77], [-7.47, 4.46, 40.52], [-4.82, 4.75, 40.44], [-2.0, 2.92, 39.59], [-4.58, 2.59, 39.02], [-10.8, 6.56, 38.99], [-7.5, 6.5, 38.94], [2.25, 6.2, 38.42], [-6.66, 3.91, 38.02], [-3.82, 4.07, 37.09], [-8.92, 5.43, 36.85], [-9.83, 7.99, 36.6], [-1.05, 2.3, 36.5], [-6.06, 5.56, 35.96], [-3.55, 1.93, 35.81], [-8.13, 6.89, 34.95], [-5.6, 3.24, 34.69], [-10.65, 6.54, 34.35], [-1.82, 0.86, 34.18], [-2.78, 3.44, 33.83], [-7.87, 4.64, 33.73], [-4.94, 4.8, 32.45], [1.68, 2.54, 32.36], [-3.87, 2.15, 31.56], [-0.87, 2.23, 31.74], [-7.08, 6.19, 31.85], [-9.69, 5.71, 31.29], [-5.78, 9.46, 46.62], [-5.19, 7.01, 46.87], [-1.45, 6.6, 46.61], [0.58, 5.26, 45.99], [-8.6, 9.29, 45.94], [-3.3, 7.79, 45.23], [-1.99, 4.93, 44.76], [-6.22, 7.66, 44.53], [0.73, 3.18, 44.32], [-6.79, 10.09, 44.29], [-1.88, 6.89, 43.09], [0.4, 5.41, 42.96], [-4.39, 6.55, 42.81], [-8.64, 9.25, 42.6], [-5.32, 9.14, 42.23], [-2.0, 4.93, 41.53], [0.47, 3.35, 41.11], [-7.12, 10.25, 40.77], [-5.51, 7.22, 40.52], [-2.86, 7.52, 40.44], [-0.05, 5.69, 39.59], [-2.63, 5.35, 39.02], [-8.85, 9.33, 38.99], [-5.55, 9.27, 38.94], [0.29, 3.44, 38.42], [-4.71, 6.68, 38.02], [-1.87, 6.84, 37.09], [-6.96, 8.2, 36.85], [-7.87, 10.76, 36.6], [0.91, 5.06, 36.5], [-4.12, 8.32, 35.98], [-1.61, 4.69, 35.78], [-6.17, 9.66, 34.96], [-3.61, 6.02, 34.66], [-8.73, 9.27, 34.33], [0.1, 3.61, 34.14], [-0.79, 6.26, 33.86], [-5.88, 7.41, 33.77], [-2.87, 7.6, 32.38], [3.73, 5.34, 32.52], [-1.79, 4.99, 31.73], [1.28, 5.05, 31.83], [-5.05, 8.82, 31.84], [-7.7, 8.63, 31.43]], "relaxed_positions_A": [[-5.86, 8.28, 8.15], [-3.9, 6.93, 8.13], [-7.81, 5.53, 10.06], [-5.86, 9.68, 10.06], [-5.86, 8.3, 12.02], [-7.82, 6.91, 12.02], [-7.82, 5.53, 13.97], [-5.87, 9.68, 13.97], [-5.87, 8.3, 15.93], [-7.82, 6.91, 15.93], [3.91, 5.53, 17.88], [-5.87, 9.68, 17.88], [-5.87, 8.3, 19.84], [-7.82, 6.91, 19.84], [-7.82, 5.53, 21.79], [-5.87, 9.68, 21.79], [-5.87, 8.3, 23.75], [-7.82, 6.91, 23.75], [-7.8, 5.46, 25.66], [-5.86, 9.64, 25.71], [-5.9, 8.26, 27.68], [-7.84, 6.83, 27.59], [-7.94, 5.29, 29.44], [-6.66, 9.76, 29.42], [-5.86, 9.17, 6.89], [-3.9, 6.05, 6.92], [-1.95, 8.28, 8.15], [0.01, 6.93, 8.13], [-3.9, 5.53, 10.06], [-5.86, 4.15, 10.06], [-5.86, 2.77, 12.02], [-3.91, 6.91, 12.02], [-3.91, 5.53, 13.97], [-5.87, 4.15, 13.97], [-5.87, 2.77, 15.93], [-3.91, 6.91, 15.93], [-7.82, 5.53, 17.88], [-5.87, 4.15, 17.88], [-5.87, 2.77, 19.84], [-3.91, 6.91, 19.84], [-3.91, 5.53, 21.79], [-5.87, 4.15, 21.79], [-5.87, 2.77, 23.75], [-3.91, 6.91, 23.75], [-3.99, 5.6, 25.78], [-5.86, 4.08, 25.79], [-1.94, 8.23, 27.84], [-3.92, 6.84, 27.91], [-3.85, 5.42, 29.97], [-5.89, 3.87, 29.98], [-5.86, 3.64, 6.89], [0.01, 6.05, 6.92], [-9.77, 8.28, 8.15], [-7.81, 6.93, 8.13], [-11.72, 5.53, 10.06], [1.96, 4.15, 10.06], [-9.77, 8.3, 12.02], [0.0, 1.38, 12.02], [0.0, 0.0, 13.97], [1.96, 4.15, 13.97], [1.96, 2.77, 15.93], [0.0, 1.38, 15.93], [0.0, 5.53, 17.88], [1.96, 4.15, 17.88], [1.96, 2.77, 19.84], [0.0, 1.38, 19.84], [0.0, 0.0, 21.79], [1.96, 4.15, 21.79], [1.96, 2.77, 23.75], [0.0, 1.38, 23.75], [-11.7, 5.53, 25.68], [1.98, 4.19, 25.66], [-9.7, 8.35, 27.58], [-0.02, 1.59, 27.45], [-0.22, 0.73, 29.6], [2.51, 4.07, 29.56], [1.96, 3.64, 6.89], [-7.81, 6.05, 6.92], [-1.95, 2.75, 8.15], [0.01, 1.4, 8.13], [0.01, 5.53, 10.06], [-1.95, 4.15, 10.06], [-1.95, 2.77, 12.02], [0.0, 6.91, 12.02], [0.0, 5.53, 13.97], [-1.96, 4.15, 13.97], [-1.96, 2.77, 15.93], [0.0, 6.91, 15.93], [-3.91, 5.53, 17.88], [-1.96, 4.15, 17.88], [-1.96, 2.77, 19.84], [0.0, 6.91, 19.84], [0.0, 5.53, 21.79], [-1.96, 4.15, 21.79], [-1.96, 2.77, 23.75], [0.0, 6.91, 23.75], [-0.03, 5.5, 25.69], [-2.05, 4.21, 25.66], [-2.07, 2.76, 27.52], [-0.03, 6.77, 27.7], [-0.11, 5.47, 29.75], [-2.01, 3.71, 29.68], [-1.95, 3.64, 6.89], [0.01, 0.52, 6.92], [-7.72, 6.74, 46.68], [-7.13, 4.29, 46.93], [-3.39, 3.88, 46.67], [-1.36, 2.54, 46.05], [-10.54, 6.57, 46.0], [-5.24, 5.07, 45.29], [-3.93, 2.2, 44.83], [-8.16, 4.94, 44.59], [2.7, 5.99, 44.38], [-8.73, 7.37, 44.36], [-3.81, 4.17, 43.15], [-1.54, 2.69, 43.03], [-6.33, 3.83, 42.87], [-10.57, 6.53, 42.66], [-7.26, 6.42, 42.3], [-3.93, 2.21, 41.59], [2.44, 6.16, 41.17], [-9.05, 7.53, 40.84], [-7.45, 4.5, 40.58], [-4.8, 4.8, 40.5], [-1.99, 2.97, 39.66], [-4.57, 2.63, 39.09], [-10.78, 6.61, 39.05], [-7.49, 6.54, 39.01], [2.26, 6.25, 38.49], [-6.64, 3.96, 38.09], [-3.8, 4.12, 37.15], [-8.9, 5.47, 36.91], [-9.81, 8.04, 36.66], [-0.99, 2.32, 36.53], [-6.0, 5.58, 36.03], [-3.52, 1.95, 35.87], [-8.09, 6.92, 34.99], [-5.59, 3.3, 34.7], [-10.62, 6.59, 34.39], [-1.83, 0.92, 34.13], [-2.78, 3.5, 33.87], [-7.83, 4.65, 33.78], [-4.88, 4.83, 32.47], [1.72, 2.56, 32.39], [-3.75, 2.11, 31.69], [-0.8, 2.21, 31.74], [-7.05, 6.2, 31.93], [-9.66, 5.75, 31.3], [-5.77, 9.51, 46.68], [-5.18, 7.05, 46.93], [-1.43, 6.65, 46.67], [0.6, 5.31, 46.05], [-8.59, 9.33, 46.0], [-3.29, 7.83, 45.29], [-1.98, 4.97, 44.83], [-6.2, 7.7, 44.59], [0.75, 3.22, 44.38], [-6.78, 10.13, 44.36], [-1.86, 6.93, 43.15], [0.42, 5.45, 43.03], [-4.37, 6.59, 42.87], [-8.62, 9.29, 42.66], [-5.31, 9.18, 42.3], [-1.98, 4.98, 41.59], [0.49, 3.4, 41.17], [-7.1, 10.29, 40.84], [-5.5, 7.27, 40.58], [-2.84, 7.56, 40.5], [-0.03, 5.73, 39.66], [-2.61, 5.4, 39.09], [-8.83, 9.37, 39.05], [-5.53, 9.31, 39.01], [0.31, 3.48, 38.49], [-4.69, 6.72, 38.09], [-1.85, 6.88, 37.15], [-6.94, 8.24, 36.91], [-7.86, 10.8, 36.66], [0.96, 5.08, 36.53], [-4.06, 8.34, 36.05], [-1.57, 4.71, 35.86], [-6.14, 9.7, 35.01], [-3.6, 6.06, 34.65], [-8.72, 9.29, 34.37], [0.07, 3.68, 34.09], [-0.83, 6.32, 33.92], [-5.83, 7.43, 33.83], [-2.81, 7.66, 32.38], [3.81, 5.32, 32.57], [-1.81, 5.01, 31.8], [1.45, 5.07, 31.71], [-5.04, 8.85, 31.9], [-7.66, 8.59, 31.44]], "largest_force_eV_per_A": 0.052}, "notes_on_the_results": {"warnings": ["Alone, the slab of SiGe has states deep in its gap, as a face that isn't fully reconstructed does. Its bare levels, the dipole and the work may therefore be far from a real surface's, and so may the line-up where the crystals hardly bond."]}, "run_times": ["structure search with the learned potential PET-MAD and D3 (192 atoms): 617 s on 16 vCPUs (AMD EPYC).", "r²SCAN+rVV10 potentials and edges of a bulk crystal in our DFT code (2 atoms): 3 s on 16 vCPUs (AMD EPYC).", "HSE06 band edges of a bulk crystal in our DFT code (2 atoms): 4 s on 16 vCPUs (AMD EPYC).", "r²SCAN+rVV10 relaxation of a slab in our DFT code, 7 runs (88 to 192 atoms): 178 to 1,234 s each on 16 vCPUs (AMD EPYC).", "r²SCAN+rVV10 single point of a slab in our DFT code, 3 runs (192 atoms): 432 to 508 s each on 60 vCPUs (Intel Xeon).", "r²SCAN+rVV10 single point of a slab in our DFT code, 4 runs (88 to 104 atoms): 156 to 290 s each on 16 vCPUs (AMD EPYC, Intel Xeon)."]}